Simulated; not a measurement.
{"series": "Core-level shifts of Sb in SiGe, ordered as zinc blende (the real alloy is random)", "what_changes": "its site, its partner and the charge", "about": "These values are gathered from the members' own records, and the series may have further members that aren't given here. A pair of members is compared in the methods that have both. The methods disagree on it if two put it in opposite orders, each by more than any stated margin, and it's otherwise too close to tell if one is within that margin. Signs are counted likewise. A percentage is null where the mean size is within the margin. Agreement between methods doesn't show that they're right.", "quantities": [{"quantity": "its Sb 3d shift, against the line of Sb_Si(+1) in the same crystal, in eV", "methods_and_checks": ["Each is a ΔSCF shift in VASP, with a whole core hole, on r²SCAN's structure in a cell of 216 sites, and is positive for a higher binding energy. A small v is a vacancy. This method missed its lab check: r²SCAN's shifts of hosts' atoms were a mean 56% off those measured for the same bonds at surfaces, at interfaces and in films, mostly too large at charged defects and too small at neutral ones, and its shifts of guests were 89% off. That of Si–H in silicon had the wrong sign, and no metal's line was checked. With one k-point, atoms that should be alike beside a deep defect in silicon can differ in their places and shifts, and the most shifted of them is the one given. This host's narrow gap probably gives it the same error."], "members": [{"member": "B_Ge–Sb_Si(0)", "note": "The Sb has 1 B at 2.33 Å and 3 Ge at 2.64 Å.", "r²SCAN": -0.29, "HSE06": -0.28, "PBEsol": -0.26}, {"member": "B_Si–Sb_Si(0)", "note": "The Sb has 4 Ge at 2.61 to 2.64 Å.", "r²SCAN": -0.32, "HSE06": -0.33, "PBEsol": -0.3}, {"member": "Ga_Si–Sb_Si(0)", "note": "The Sb has 4 Ge at 2.61 to 2.62 Å.", "r²SCAN": -0.3, "HSE06": -0.3, "PBEsol": -0.28}, {"member": "P_Ge–Sb_Si(0)", "note": "The Sb has 3 Ge at 2.61 to 2.62 Å and 1 P at 3.24 Å.", "r²SCAN": -1.04, "HSE06": -1.04, "PBEsol": -0.93}, {"member": "Sb_Si–F_i(0)", "note": "The Sb has 1 F at 2.57 Å and 4 Ge at 2.59 to 2.64 Å.", "r²SCAN": -0.36, "HSE06": -0.37, "PBEsol": -0.34}, {"member": "Sb_Si–O_i(-1)", "note": "The Sb has 4 Ge at 2.59 to 2.63 Å and 1 O at 2.63 Å.", "r²SCAN": -0.68, "HSE06": -0.69, "PBEsol": -0.65}, {"member": "Sb_Si–Sn_Ge(+1)", "note": "The Sb has 3 Ge at 2.60 Å and 1 Sn at 2.75 Å.", "r²SCAN": -0.11, "HSE06": -0.11, "PBEsol": -0.09}], "agreement": {"margin": 0.1, "all methods": {"on_each_member's_sign": {"agree": 6, "disagree": 0, "too_close_to_tell": 1}, "on_each_pair's_order": {"agree": 15, "disagree": 0, "too_close_to_tell": 6}}, "HSE06 against r²SCAN": {"on_each_member's_sign": {"agree": 7, "disagree": 0}, "on_each_pair's_order": {"agree": 15, "disagree": 0, "too_close_to_tell": 6}, "mean_difference": -0.00286, "mean_absolute_difference_as_percent_of_the_mean_size": 1.3, "mean_absolute_difference_in_changes_between_members_as_percent_of_their_mean_size": 2.5}, "PBEsol against r²SCAN": {"on_each_member's_sign": {"agree": 6, "disagree": 0, "too_close_to_tell": 1}, "on_each_pair's_order": {"agree": 15, "disagree": 0, "too_close_to_tell": 6}, "mean_difference": 0.0357, "mean_absolute_difference_as_percent_of_the_mean_size": 8.1, "mean_absolute_difference_in_changes_between_members_as_percent_of_their_mean_size": 8.3}}}]}